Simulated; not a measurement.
{"formula": "Ca2Cu3Ga5", "space_group": "Ibam", "property": "Bader charges", "method": {"name": "r²SCAN, with Bader's analysis of the density", "program": "our DFT code", "known_error": "In our tests on over 100 crystals, our DFT code's and VASP's mean charges of an element differed by 0.01 e in the median, and by about 0.3 e at most, in perchlorates, where our DFT code's match a calculation with all the electrons."}, "notes": ["Sites are numbered by element in the order of the structure's list, and are given only where an element's atoms differ by 0.05 e or more.", "A Bader charge is not an oxidation state: in a salt it's usually smaller, and in an alloy it also counts how the atoms share the space.", "Our own script averages the atoms' charges, and gives any maximum of the density on a bond between two like atoms of a non-metal or metalloid to those atoms.", "Electrons between the atoms, as in an electride, count as an atom's unless the density has a maximum there."], "values": {"mean_charges_e": {"Ca": 1.39, "Cu": -0.53, "Ga": -0.24}, "charges_of_unlike_sites_e": {"Cu1": -0.32, "Cu2": -0.64, "Ga1": -0.08, "Ga2": -0.19, "Ga3": -0.37}, "mean_basin_volumes_Å3": {"Ca": 13.9, "Cu": 17.7, "Ga": 19.4}}, "structure": {"cell": {"a": 10.41, "b": 11.668, "c": 5.856}, "sites": [["Ca", "8j", 0.245, 0.3708, 0], ["Cu", "4a", 0, 0, 0.25], ["Cu", "8j", 0.1261, 0.6268, 0], ["Ga", "4b", 0.5, 0, 0.25], ["Ga", "8g", 0, 0.2448, 0.25], ["Ga", "8j", 0.1427, 0.1129, 0]], "relaxed_in": "r²SCAN", "starting_structure": "a guess, made by putting other elements into a known structure and scaling its cell"}, "ground_state": {"method": "r²SCAN", "program": "our DFT code", "energy_above_hull_meV_per_atom": 14, "magnetic_order": "none"}, "run_times": {"this_property": ["Our DFT code, r²SCAN single point with Bader charges (20 atoms, 288 k-points): 54 s on 16 vCPUs (Intel Xeon)."]}}